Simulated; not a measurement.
{"material": "Ia-3 In₂O₃(100) on P2₁/c La₂SiO₅(100)", "family": "junctions of semiconductors and insulators", "design": {"substrate": "La2SiO5", "film": "In2O3", "fit": 1}, "method": "One abrupt interface between two stoichiometric slabs in vacuum, at 0 K, with the film strained to the substrate. Indices are on the axes of each space group's standard setting. Each crystal was relaxed beforehand in r²SCAN+rVV10 in VASP. The learned potential PET-MAD ranked its faces and endings, and with D3 chose the arrangement, and but for magnetic metals and some other magnets set the film's thinning and inner displacements and each slab's far face, which DFT holds as they are. r²SCAN+rVV10 in our DFT code (PAW, 480 eV, dipole correction) relaxed up to 6 Å on each side of the interface, and the same atoms of each slab alone, for up to three pairs of endings. The values are those of the pair with the highest work of separation less the cost of its two cuts, which is the potential's less what the bare slabs gain in DFT. Band edges are those of the unstrained bulk crystals in HSE06, plus any spin–orbit shift from r²SCAN in VASP, lined up by the atoms' potentials in each slab's middle, and followed to the interface along any field there.", "check_against_measurements": {"summary": "The valence offsets were compared with published measurements on 103 pairs, whatever face was measured, and the conduction offsets on 40, many of them derived from measured gaps. They were 0.91 and 0.93 eV off (root mean square). Half of the valence offsets were within 0.38 eV, but 19 missed by over 1 eV, and the worst by 3.9 eV. Sorted afterwards, those with a face that is said to be made neutral by a partly filled plane, or with a warning of a field, did no better than predicting no change, and those with a gap of over 6 eV were about 1.2 eV off. The work and the dipole are unchecked. About a fifth of the library was added after this comparison: most of its magnets, ordered alloys and semimetals, every crystal of over 24 atoms, and those with Pr, Nd or a noble gas.", "properties": {"valence offset": {"bar": "missed, with a mean error in a change of 0.92 eV, against a bar of 0.35 and 1.76 for predicting no change", "least_change_taken_as_resolved": "0.95 eV"}, "conduction offset": {"bar": "missed, with a mean error in a change of 0.70 eV, against a bar of 0.35 and 1.42 for predicting no change", "least_change_taken_as_resolved": "0.95 eV"}}}, "warnings": ["Only those faces of La₂SiO₅ that have small cells were tried, so it may have one of lower energy.", "Only those faces of In₂O₃ that have small cells were tried, so it may have one of lower energy.", "Nothing tests how far the two crystals would react in time, or whether this interface could be grown. Other faces, endings or oxygen contents can give very different values."], "caution": "Some of these results are doubtful; see the notes after them.", "substrate": {"formula": "La2SiO5", "space_group": "P2_1/c", "lattice_lengths_A": [9.279, 7.502, 7.012], "face": "(100)", "cells_in_the_ending": 1, "outer_planes_before_relaxing": "La₂O₂, O₂ at 0.4 Å, Si₂O₂ at 1.0 Å, O₄ at 2.6 Å", "on_the_relaxed_bare_face": "each element's outermost atom lies at a depth of 0.0 Å for O, 0.1 Å for La and 0.6 Å for Si", "hse06_gap_eV": 6.24, "r2scan_rvv10_gap_without_spin_orbit_coupling_eV": 5.07, "spin_orbit_coupling_included": true, "bare_ionisation_energy_eV": 6.05, "bare_electron_affinity_eV": -0.2}, "film": {"formula": "In2O3", "space_group": "Ia-3", "lattice_lengths_A": [10.15, 10.15, 10.15], "face": "(100)", "cells_in_the_ending": 1, "outer_planes_before_relaxing": "O₂, In₂ at 1.2 Å, In₂ at 1.5 Å, O₆ at 2.3 Å (the cut goes through a plane of O₈, and leaves it partly filled, with O₂)", "on_the_relaxed_bare_face": "each element's outermost atom lies at a depth of 0.0 Å for O and 1.2 Å for In", "note": "The lattice lengths are the unstrained crystal's, and the bare levels the strained film's.", "hse06_gap_eV": 2.6, "r2scan_rvv10_gap_without_spin_orbit_coupling_eV": 1.61, "spin_orbit_coupling_included": true, "bare_ionisation_energy_eV": 8.18, "bare_electron_affinity_eV": 5.58}, "fit": "1 cell of In₂O₃(100) on 2 of La₂SiO₅(100), with [010] along [01-1], in 105.2 Å² and 352 atoms; the film is strained by +4.5% and −2.3% in the plane and −1.0% along its normal", "values": {"valence_offset_eV": 0.06, "conduction_offset_eV": -3.58, "work_of_separation_J_per_m2": 1.9, "shortest_distance_across_A": 2.08, "interface_dipole_eV": 2.2, "alignment": "between types I and II, as the two valence edges are nearly level"}, "standard_errors": {}, "definitions": {"valence_offset_eV": "The film's valence edge less the substrate's.", "conduction_offset_eV": "The film's conduction edge less the substrate's.", "work_of_separation_J_per_m2": "The energy to part the interface into two relaxed slabs, with the film still strained.", "shortest_distance_across_A": "The shortest distance between an atom of the substrate and one of the film.", "interface_dipole_eV": "How far joining raises the film's levels against the substrate's, from where a common vacuum level puts them."}, "search": ["the learned potential PET-MAD, with D3's dispersion, relaxed 30 placings of 2 pairs of endings, and has a work of separation of 1.93 J/m² for this one", "La₂SiO₅ ends, before relaxing and in one cell of its face, in La₂O₂, O₂ at 0.4 Å, Si₂O₂ at 1.0 Å, O₄ at 2.6 Å", "In₂O₃ ends, before relaxing and in one cell of its face, in O₂, In₂ at 1.2 Å, In₂ at 1.5 Å, O₆ at 2.3 Å (the cut goes through a plane of O₈, and leaves it partly filled, with O₂)"], "other_endings": ["in the same DFT with In₂O₃ ending in O, In₂ at 1.2 Å, In₂ at 1.5 Å, O₇ at 2.4 Å (the cut goes through a plane of O₈, and leaves it partly filled, with O), which ranks 0.29 J/m² behind: valence offset −0.06 eV, conduction offset −3.70 eV, dipole +1.36 eV and work of separation 1.80 J/m², with a bare ionisation energy of 7.47 eV for In₂O₃ and In–O nearest across (its joined cell's furthest atom, of O, moved 3.08 Å; less sure, for states deep in a bare slab's gap and a rearranged joined cell)"], "bonding": "shortest distance across 2.08 Å (In–O, the film's atom first); contacts within 1.17 times their covalent radii and 0.7 Å of both atoms' shortest: In–O 5.7 per nm² at 2.08–2.41 Å, O–La 4.8 per nm² at 2.27–2.91 Å", "structure": {"cell_A": [[7.012, 7.502, 0.0], [-7.012, 7.502, 0.0], [0.0, 0.0, 60.48]], "symbols": "O O La La O O Si Si O O O O O O La La La La O O O O O O Si Si O O La La O O O O La La O O Si Si O O O O O O La La La La O O O O O O Si Si O O La La O O O O La La O O Si Si O O O O O O La La La La O O O O O O Si Si O O La La O O O O La La O O Si Si O O O O O O La La La La O O O O O O Si Si O O La La O O O O La La O O Si Si O O O O O O La La La La O O O O O O Si Si O O La La O O O O La La O O Si Si O O O O O O La La La La O O O O O O Si Si O O La La O O O O In In In In O O O O O O O O O O In In In In In In In In O O O O O O O O O O O O In In In In In In In In O O O O O O O O O O O O In In In In In In In In O O O O O O O O O O O O In In In In In In In In O O O O O O O O O O O O In In In In In In In In O O O O O O O O O O O O In In In In In In In In O O O O O O O O O O O O In In In In In In In In O O O O O O O O O O In In In In O O", "substrate_atoms": 192, "positions_from_the_learned_potential_A": [[-3.82, 9.56, 7.0], [-0.32, 9.19, 7.01], [3.08, 4.42, 6.98], [-0.43, 14.33, 6.98], [-1.63, 11.69, 6.96], [1.88, 7.06, 6.96], [-4.02, 8.07, 7.59], [-0.51, 10.67, 7.59], [0.81, 4.18, 7.63], [4.32, 7.07, 7.63], [-4.26, 8.32, 9.23], [-0.76, 10.43, 9.24], [3.13, 4.63, 9.23], [-0.37, 14.11, 9.23], [0.79, 4.69, 10.11], [4.3, 6.56, 10.11], [-2.99, 10.24, 10.36], [0.52, 1.01, 10.36], [1.76, 2.82, 11.24], [-1.75, 8.43, 11.24], [2.02, 6.49, 11.31], [-1.49, 12.26, 11.31], [-2.89, 10.72, 12.82], [-6.4, 8.03, 12.82], [1.83, 6.92, 12.87], [-1.68, 11.84, 12.87], [-0.41, 10.97, 13.45], [-3.92, 7.78, 13.45], [1.92, 2.6, 13.67], [-1.58, 8.66, 13.67], [1.59, 5.65, 13.83], [5.09, 5.61, 13.83], [0.29, 1.86, 15.46], [-3.22, 9.4, 15.46], [-0.05, 12.41, 15.62], [3.46, 6.35, 15.62], [2.29, 4.03, 15.84], [5.79, 7.22, 15.84], [0.05, 0.58, 16.42], [-3.46, 10.67, 16.42], [-2.25, 11.78, 16.47], [1.26, 6.97, 16.47], [-0.15, 8.5, 17.99], [-3.66, 10.26, 17.99], [0.12, 4.7, 18.05], [3.62, 6.55, 18.05], [-2.15, 12.19, 18.94], [1.36, 6.57, 18.94], [1.06, 2.82, 19.14], [-2.44, 8.44, 19.14], [-1.2, 10.3, 20.04], [-4.71, 8.45, 20.04], [6.07, 6.51, 20.09], [2.57, 4.74, 20.09], [1.16, 3.22, 21.62], [-2.35, 8.03, 21.62], [5.88, 6.92, 21.67], [2.37, 4.34, 21.67], [-3.38, 10.97, 22.25], [0.13, 0.28, 22.25], [-1.04, 10.1, 22.46], [-4.55, 8.66, 22.46], [-1.37, 13.15, 22.62], [2.13, 5.61, 22.62], [-2.68, 9.36, 24.25], [0.83, 1.89, 24.25], [4.0, 4.91, 24.41], [0.5, 6.35, 24.41], [-0.67, 11.53, 24.63], [2.83, 7.22, 24.63], [-2.91, 8.09, 25.21], [0.59, 3.17, 25.21], [1.8, 4.28, 25.26], [5.31, 6.97, 25.26], [-3.11, 8.51, 26.77], [0.41, 2.74, 26.76], [4.19, 4.67, 26.82], [0.66, 6.57, 26.81], [1.92, 4.72, 27.72], [5.41, 6.55, 27.74], [-1.93, 10.3, 28.01], [-5.44, 8.46, 27.95], [-4.2, 10.34, 28.9], [-0.7, 8.43, 28.86], [3.1, 6.59, 28.79], [-0.38, 12.21, 28.85], [-1.84, 10.87, 30.5], [-5.38, 8.04, 30.44], [2.94, 6.89, 30.39], [-0.42, 11.69, 30.41], [0.6, 3.46, 31.07], [-2.89, 8.16, 30.81], [-4.09, 10.28, 31.29], [-0.64, 8.5, 31.32], [2.65, 5.43, 31.06], [-0.22, 13.02, 31.35], [3.19, 9.56, 7.0], [-0.32, 1.68, 7.01], [-3.93, 4.42, 6.98], [-0.43, 6.83, 6.98], [-1.63, 4.18, 6.96], [-5.14, 7.06, 6.96], [3.0, 8.07, 7.59], [-0.51, 3.17, 7.59], [0.81, 11.68, 7.63], [-2.7, 7.07, 7.63], [2.75, 8.32, 9.23], [-0.76, 2.93, 9.24], [-3.88, 4.63, 9.23], [-0.37, 6.61, 9.23], [0.79, 12.2, 10.11], [-2.71, 6.56, 10.11], [4.02, 10.24, 10.36], [0.52, 8.51, 10.36], [1.76, 10.32, 11.24], [5.26, 8.43, 11.24], [-4.99, 6.49, 11.31], [-1.49, 4.76, 11.31], [-2.89, 3.22, 12.82], [0.61, 8.03, 12.82], [-5.18, 6.92, 12.87], [-1.68, 4.34, 12.87], [-0.41, 3.47, 13.45], [3.09, 7.78, 13.45], [1.92, 10.1, 13.67], [5.43, 8.66, 13.67], [1.59, 13.15, 13.83], [-1.92, 5.61, 13.83], [0.29, 9.36, 15.46], [3.79, 9.4, 15.46], [-0.05, 4.91, 15.62], [-3.55, 6.35, 15.62], [2.29, 11.53, 15.84], [-1.22, 7.22, 15.84], [0.05, 8.09, 16.42], [3.55, 10.67, 16.42], [-2.25, 4.28, 16.47], [-5.75, 6.97, 16.47], [-0.15, 0.99, 17.99], [3.36, 10.26, 17.99], [0.12, 12.2, 18.05], [-3.39, 6.55, 18.05], [-2.15, 4.69, 18.94], [-5.66, 6.57, 18.94], [1.06, 10.32, 19.14], [4.57, 8.44, 19.14], [-1.2, 2.8, 20.04], [2.3, 8.45, 20.04], [-0.94, 6.51, 20.09], [2.57, 12.25, 20.09], [1.16, 10.72, 21.62], [4.66, 8.03, 21.62], [-1.13, 6.92, 21.67], [2.37, 11.84, 21.67], [3.64, 10.97, 22.25], [0.13, 7.78, 22.25], [-1.04, 2.6, 22.46], [2.47, 8.66, 22.46], [-1.37, 5.65, 22.62], [-4.88, 5.61, 22.62], [4.34, 9.36, 24.25], [0.83, 9.4, 24.25], [-3.01, 4.91, 24.41], [0.5, 13.85, 24.41], [-0.67, 4.03, 24.63], [-4.18, 7.22, 24.63], [4.1, 8.09, 25.21], [0.59, 10.67, 25.21], [1.8, 11.78, 25.26], [-1.7, 6.97, 25.26], [3.88, 8.49, 26.77], [0.38, 10.26, 26.78], [-2.85, 4.73, 26.81], [0.67, 14.05, 26.81], [1.92, 12.2, 27.74], [-1.58, 6.54, 27.76], [-1.92, 2.79, 27.9], [1.56, 8.48, 28.01], [2.86, 10.3, 28.78], [-0.68, 0.93, 28.78], [-3.91, 6.59, 28.87], [-0.3, 4.64, 28.76], [-1.83, 3.26, 30.3], [1.65, 7.89, 30.54], [-4.04, 7.1, 30.42], [-0.58, 4.32, 30.34], [0.69, 10.57, 30.68], [4.2, 7.74, 30.93], [2.96, 10.09, 31.32], [-0.58, 1.18, 31.27], [-4.02, 5.73, 31.33], [-0.95, 5.78, 30.98], [-0.12, 1.79, 53.52], [3.55, 9.35, 53.52], [2.06, 9.01, 52.29], [1.37, 2.14, 52.29], [-1.79, 9.32, 51.76], [5.22, 9.32, 52.27], [-3.81, 8.79, 51.7], [5.16, 7.28, 51.33], [-1.73, 3.87, 51.33], [0.23, 9.86, 51.69], [1.73, 3.91, 51.27], [1.7, 7.23, 51.27], [3.36, 9.39, 50.64], [-1.97, 11.14, 50.79], [0.07, 1.75, 50.64], [-1.61, 7.52, 50.79], [-0.05, 3.79, 50.03], [3.48, 7.35, 50.03], [-0.1, 11.13, 49.89], [-3.49, 7.51, 49.89], [0.23, 7.56, 49.85], [6.63, 7.39, 49.9], [3.19, 3.58, 49.85], [-3.21, 3.76, 49.9], [3.54, 5.46, 48.98], [1.84, 11.2, 49.01], [-0.11, 5.69, 48.98], [-5.42, 7.45, 49.01], [-0.33, 9.39, 48.67], [-3.26, 9.26, 48.67], [-1.65, 3.38, 48.51], [5.07, 7.76, 48.51], [-3.3, 5.7, 48.74], [1.85, 7.66, 48.42], [1.57, 3.49, 48.42], [-0.29, 12.95, 48.74], [1.71, 13.07, 47.78], [1.71, 5.57, 47.76], [5.0, 5.85, 47.42], [-5.09, 9.09, 47.46], [-1.58, 5.29, 47.42], [1.51, 9.55, 47.46], [5.22, 9.32, 47.1], [-1.79, 9.32, 47.07], [3.22, 9.16, 46.32], [-1.93, 7.18, 46.38], [-1.65, 11.47, 46.38], [0.21, 1.98, 46.32], [0.27, 5.44, 46.24], [3.16, 5.7, 46.24], [1.63, 11.53, 46.26], [-5.21, 7.12, 46.26], [-3.61, 9.47, 45.85], [-1.95, 3.75, 45.89], [0.02, 9.18, 45.85], [5.38, 7.39, 45.89], [-0.04, 11.2, 44.93], [-3.54, 7.45, 44.93], [-0.04, 3.7, 44.93], [3.47, 7.45, 44.93], [0.19, 0.2, 44.89], [-0.26, 7.19, 44.96], [3.24, 10.94, 44.89], [3.69, 3.95, 44.97], [-3.48, 5.42, 44.0], [1.87, 3.64, 43.96], [-0.1, 13.22, 44.0], [1.56, 7.5, 43.96], [-0.35, 1.95, 43.61], [3.78, 9.19, 43.61], [-1.71, 10.87, 43.59], [-1.87, 7.78, 43.59], [3.71, 5.73, 43.53], [-5.16, 7.72, 43.47], [1.57, 10.93, 43.47], [-0.28, 5.41, 43.53], [1.72, 5.57, 42.72], [1.72, 13.07, 42.78], [-2.01, 5.84, 42.4], [1.93, 9.05, 42.43], [-1.57, 12.8, 42.4], [1.5, 2.09, 42.43], [-1.79, 9.32, 42.11], [5.22, 9.32, 42.05], [-3.79, 9.16, 41.3], [5.08, 7.18, 41.35], [-1.65, 3.97, 41.35], [0.21, 9.48, 41.3], [0.27, 12.94, 41.22], [-3.85, 5.7, 41.22], [1.63, 4.02, 41.24], [1.8, 7.12, 41.24], [3.4, 9.47, 40.83], [-1.95, 11.25, 40.87], [0.02, 1.67, 40.83], [-1.63, 7.39, 40.87], [-0.04, 3.7, 39.9], [3.47, 7.45, 39.9], [-0.04, 11.2, 39.9], [-3.54, 7.45, 39.9], [0.19, 7.7, 39.86], [-0.26, 14.69, 39.94], [-3.77, 10.94, 39.86], [-3.32, 3.95, 39.94], [3.53, 5.42, 38.98], [1.87, 11.14, 38.93], [-0.1, 5.72, 38.98], [-5.46, 7.5, 38.93], [-0.35, 9.45, 38.59], [-3.23, 9.19, 38.59], [-1.71, 3.37, 38.57], [5.14, 7.78, 38.57], [-3.3, 5.73, 38.51], [1.86, 7.72, 38.45], [1.57, 3.43, 38.45], [-0.28, 12.91, 38.51], [1.71, 13.07, 37.66], [1.71, 5.57, 37.83], [5.01, 5.79, 37.39], [-5.09, 9.03, 37.43], [-1.59, 5.34, 37.39], [1.51, 9.61, 37.41], [5.2, 9.32, 37.09], [-1.79, 9.31, 37.05], [3.22, 9.2, 36.07], [-1.97, 7.23, 36.29], [-1.63, 11.4, 36.33], [0.2, 1.97, 36.12], [0.29, 5.52, 36.25], [3.12, 5.61, 36.25], [1.65, 11.46, 36.22], [-5.22, 7.18, 36.24], [-3.64, 9.5, 35.81], [-1.9, 3.76, 35.89], [0.05, 9.13, 35.81], [5.3, 7.37, 35.94], [-0.03, 11.02, 34.81], [-3.57, 7.63, 34.78], [0.1, 3.77, 35.04], [3.32, 7.37, 35.04], [0.15, 0.16, 34.88], [-0.29, 7.21, 34.92], [3.29, 11.03, 34.81], [-3.32, 11.41, 34.93], [-3.64, 5.59, 34.21], [1.89, 3.62, 33.78], [0.03, 13.09, 34.32], [1.52, 7.49, 33.8], [-1.77, 11.05, 33.43], [-1.78, 7.6, 33.38], [3.6, 5.79, 33.68], [-5.26, 7.79, 33.39], [1.63, 10.96, 33.34], [-0.29, 5.29, 33.66], [1.63, 5.57, 32.89], [1.62, 13.14, 32.96], [-2.15, 5.45, 32.72], [-1.57, 13.2, 32.93], [5.81, 7.8, 33.21], [-2.58, 3.34, 32.95]], "relaxed_positions_A": [[-3.82, 9.56, 7.0], [-0.32, 9.19, 7.01], [3.08, 4.42, 6.98], [-0.43, 14.33, 6.98], [-1.63, 11.69, 6.96], [1.88, 7.06, 6.96], [-4.02, 8.07, 7.59], [-0.51, 10.67, 7.59], [0.81, 4.18, 7.63], [4.32, 7.07, 7.63], [-4.26, 8.32, 9.23], [-0.76, 10.43, 9.24], [3.13, 4.63, 9.23], [-0.37, 14.11, 9.23], [0.79, 4.69, 10.11], [4.3, 6.56, 10.11], [-2.99, 10.24, 10.36], [0.52, 1.01, 10.36], [1.76, 2.82, 11.24], [-1.75, 8.43, 11.24], [2.02, 6.49, 11.31], [-1.49, 12.26, 11.31], [-2.89, 10.72, 12.82], [-6.4, 8.03, 12.82], [1.83, 6.92, 12.87], [-1.68, 11.84, 12.87], [-0.41, 10.97, 13.45], [-3.92, 7.78, 13.45], [1.92, 2.6, 13.67], [-1.58, 8.66, 13.67], [1.59, 5.65, 13.83], [5.09, 5.61, 13.83], [0.29, 1.86, 15.46], [-3.22, 9.4, 15.46], [-0.05, 12.41, 15.62], [3.46, 6.35, 15.62], [2.29, 4.03, 15.84], [5.79, 7.22, 15.84], [0.05, 0.58, 16.42], [-3.46, 10.67, 16.42], [-2.25, 11.78, 16.47], [1.26, 6.97, 16.47], [-0.15, 8.5, 17.99], [-3.66, 10.26, 17.99], [0.12, 4.7, 18.05], [3.62, 6.55, 18.05], [-2.15, 12.19, 18.94], [1.36, 6.57, 18.94], [1.06, 2.82, 19.14], [-2.44, 8.44, 19.14], [-1.2, 10.3, 20.04], [-4.71, 8.45, 20.04], [6.07, 6.51, 20.09], [2.57, 4.74, 20.09], [1.16, 3.22, 21.62], [-2.35, 8.03, 21.62], [5.88, 6.92, 21.67], [2.37, 4.34, 21.67], [-3.38, 10.97, 22.25], [0.13, 0.28, 22.25], [-1.04, 10.1, 22.46], [-4.55, 8.66, 22.46], [-1.37, 13.15, 22.62], [2.13, 5.61, 22.62], [-2.68, 9.36, 24.25], [0.83, 1.89, 24.25], [4.0, 4.91, 24.41], [0.5, 6.35, 24.41], [-0.67, 11.53, 24.63], [2.83, 7.22, 24.63], [-2.91, 8.09, 25.21], [0.59, 3.17, 25.21], [1.8, 4.28, 25.26], [5.31, 6.97, 25.26], [-3.11, 8.51, 26.79], [0.41, 2.74, 26.77], [4.19, 4.66, 26.85], [0.66, 6.59, 26.85], [1.92, 4.72, 27.7], [5.41, 6.56, 27.72], [-1.92, 10.3, 28.01], [-5.43, 8.45, 27.95], [-4.19, 10.35, 28.92], [-0.68, 8.42, 28.89], [3.09, 6.59, 28.82], [-0.38, 12.22, 28.88], [-1.83, 10.87, 30.54], [-5.37, 8.04, 30.47], [2.95, 6.88, 30.42], [-0.41, 11.69, 30.43], [0.61, 3.48, 31.12], [-2.88, 8.15, 30.85], [-4.08, 10.29, 31.27], [-0.63, 8.5, 31.31], [2.67, 5.43, 31.11], [-0.21, 13.02, 31.4], [3.19, 9.56, 7.0], [-0.32, 1.68, 7.01], [-3.93, 4.42, 6.98], [-0.43, 6.83, 6.98], [-1.63, 4.18, 6.96], [-5.14, 7.06, 6.96], [3.0, 8.07, 7.59], [-0.51, 3.17, 7.59], [0.81, 11.68, 7.63], [-2.7, 7.07, 7.63], [2.75, 8.32, 9.23], [-0.76, 2.93, 9.24], [-3.88, 4.63, 9.23], [-0.37, 6.61, 9.23], [0.79, 12.2, 10.11], [-2.71, 6.56, 10.11], [4.02, 10.24, 10.36], [0.52, 8.51, 10.36], [1.76, 10.32, 11.24], [5.26, 8.43, 11.24], [-4.99, 6.49, 11.31], [-1.49, 4.76, 11.31], [-2.89, 3.22, 12.82], [0.61, 8.03, 12.82], [-5.18, 6.92, 12.87], [-1.68, 4.34, 12.87], [-0.41, 3.47, 13.45], [3.09, 7.78, 13.45], [1.92, 10.1, 13.67], [5.43, 8.66, 13.67], [1.59, 13.15, 13.83], [-1.92, 5.61, 13.83], [0.29, 9.36, 15.46], [3.79, 9.4, 15.46], [-0.05, 4.91, 15.62], [-3.55, 6.35, 15.62], [2.29, 11.53, 15.84], [-1.22, 7.22, 15.84], [0.05, 8.09, 16.42], [3.55, 10.67, 16.42], [-2.25, 4.28, 16.47], [-5.75, 6.97, 16.47], [-0.15, 0.99, 17.99], [3.36, 10.26, 17.99], [0.12, 12.2, 18.05], [-3.39, 6.55, 18.05], [-2.15, 4.69, 18.94], [-5.66, 6.57, 18.94], [1.06, 10.32, 19.14], [4.57, 8.44, 19.14], [-1.2, 2.8, 20.04], [2.3, 8.45, 20.04], [-0.94, 6.51, 20.09], [2.57, 12.25, 20.09], [1.16, 10.72, 21.62], [4.66, 8.03, 21.62], [-1.13, 6.92, 21.67], [2.37, 11.84, 21.67], [3.64, 10.97, 22.25], [0.13, 7.78, 22.25], [-1.04, 2.6, 22.46], [2.47, 8.66, 22.46], [-1.37, 5.65, 22.62], [-4.88, 5.61, 22.62], [4.34, 9.36, 24.25], [0.83, 9.4, 24.25], [-3.01, 4.91, 24.41], [0.5, 13.85, 24.41], [-0.67, 4.03, 24.63], [-4.18, 7.22, 24.63], [4.1, 8.09, 25.21], [0.59, 10.67, 25.21], [1.8, 11.78, 25.26], [-1.7, 6.97, 25.26], [3.89, 8.49, 26.78], [0.38, 10.26, 26.79], [-2.85, 4.72, 26.85], [0.67, 14.06, 26.85], [1.92, 12.2, 27.73], [-1.59, 6.55, 27.75], [-1.91, 2.79, 27.9], [1.58, 8.48, 28.01], [2.87, 10.31, 28.82], [-0.67, 0.93, 28.81], [-3.91, 6.58, 28.89], [-0.3, 4.64, 28.79], [-1.82, 3.25, 30.34], [1.67, 7.9, 30.59], [-4.04, 7.08, 30.44], [-0.57, 4.33, 30.37], [0.71, 10.58, 30.72], [4.22, 7.73, 30.96], [2.97, 10.11, 31.31], [-0.57, 1.17, 31.27], [-4.03, 5.72, 31.37], [-0.93, 5.78, 31.03], [-0.13, 1.79, 53.56], [3.54, 9.35, 53.56], [2.04, 9.01, 52.34], [1.36, 2.13, 52.34], [-1.8, 9.32, 51.8], [5.21, 9.32, 52.32], [-3.83, 8.79, 51.74], [5.14, 7.27, 51.38], [-1.74, 3.87, 51.38], [0.22, 9.85, 51.74], [1.72, 3.91, 51.31], [1.68, 7.23, 51.31], [3.35, 9.39, 50.68], [-1.99, 11.13, 50.84], [0.05, 1.75, 50.68], [-1.62, 7.51, 50.83], [-0.06, 3.79, 50.07], [3.47, 7.35, 50.07], [-0.11, 11.13, 49.93], [-3.5, 7.51, 49.93], [0.22, 7.56, 49.9], [6.62, 7.39, 49.94], [3.18, 3.58, 49.9], [-3.22, 3.75, 49.94], [3.53, 5.46, 49.02], [1.83, 11.19, 49.06], [-0.13, 5.68, 49.02], [-5.44, 7.45, 49.06], [-0.34, 9.39, 48.71], [-3.27, 9.25, 48.71], [-1.66, 3.38, 48.55], [5.06, 7.75, 48.55], [-3.31, 5.7, 48.78], [1.84, 7.66, 48.46], [1.56, 3.48, 48.46], [-0.3, 12.95, 48.79], [1.7, 13.07, 47.82], [1.7, 5.57, 47.8], [4.99, 5.85, 47.46], [-5.11, 9.09, 47.5], [-1.59, 5.29, 47.46], [1.5, 9.55, 47.5], [5.21, 9.32, 47.14], [-1.8, 9.32, 47.11], [3.21, 9.16, 46.36], [-1.95, 7.17, 46.42], [-1.66, 11.46, 46.42], [0.19, 1.98, 46.36], [0.26, 5.44, 46.29], [3.15, 5.7, 46.28], [1.62, 11.52, 46.3], [-5.23, 7.12, 46.3], [-3.62, 9.47, 45.89], [-1.96, 3.75, 45.94], [0.01, 9.17, 45.89], [5.37, 7.39, 45.94], [-0.05, 11.19, 44.97], [-3.56, 7.44, 44.97], [-0.05, 3.69, 44.97], [3.45, 7.44, 44.97], [0.17, 0.2, 44.93], [-0.28, 7.19, 45.01], [3.23, 10.94, 44.93], [3.68, 3.95, 45.01], [-3.49, 5.42, 44.04], [1.86, 3.64, 44.0], [-0.12, 13.22, 44.05], [1.54, 7.5, 44.0], [-0.36, 1.95, 43.65], [3.76, 9.19, 43.65], [-1.72, 10.86, 43.64], [-1.89, 7.77, 43.63], [3.7, 5.73, 43.57], [-5.17, 7.71, 43.52], [1.56, 10.92, 43.52], [-0.3, 5.41, 43.57], [1.7, 5.57, 42.76], [1.7, 13.07, 42.82], [-2.02, 5.84, 42.44], [1.92, 9.05, 42.47], [-1.59, 12.8, 42.44], [1.48, 2.09, 42.47], [-1.8, 9.32, 42.15], [5.21, 9.32, 42.09], [-3.8, 9.16, 41.34], [5.07, 7.17, 41.4], [-1.66, 3.96, 41.4], [0.19, 9.48, 41.34], [0.26, 12.94, 41.26], [-3.87, 5.7, 41.26], [1.62, 4.02, 41.28], [1.79, 7.12, 41.28], [3.39, 9.47, 40.87], [-1.96, 11.25, 40.91], [0.01, 1.67, 40.87], [-1.65, 7.39, 40.91], [-0.05, 3.69, 39.94], [3.46, 7.44, 39.94], [-0.05, 11.19, 39.94], [-3.56, 7.44, 39.94], [0.17, 7.7, 39.91], [-0.28, 14.69, 39.98], [-3.78, 10.94, 39.91], [-3.33, 3.95, 39.98], [3.52, 5.42, 39.02], [1.86, 11.14, 38.98], [-0.12, 5.71, 39.02], [-5.47, 7.5, 38.98], [-0.36, 9.45, 38.63], [-3.25, 9.19, 38.63], [-1.72, 3.36, 38.61], [5.12, 7.77, 38.61], [-3.31, 5.73, 38.55], [1.84, 7.71, 38.49], [1.56, 3.42, 38.49], [-0.3, 12.91, 38.55], [1.7, 13.07, 37.68], [1.7, 5.57, 37.85], [5.0, 5.78, 37.42], [-5.1, 9.03, 37.45], [-1.61, 5.34, 37.41], [1.49, 9.6, 37.43], [5.19, 9.32, 37.12], [-1.81, 9.31, 37.08], [3.2, 9.18, 36.12], [-1.98, 7.22, 36.34], [-1.65, 11.4, 36.38], [0.18, 1.97, 36.17], [0.27, 5.5, 36.3], [3.12, 5.62, 36.3], [1.64, 11.46, 36.26], [-5.23, 7.18, 36.28], [-3.64, 9.49, 35.85], [-1.92, 3.74, 35.94], [0.03, 9.13, 35.85], [5.3, 7.38, 35.99], [-0.04, 11.02, 34.84], [-3.58, 7.62, 34.81], [0.06, 3.76, 35.05], [3.34, 7.37, 35.04], [0.13, 0.16, 34.91], [-0.3, 7.2, 34.95], [3.27, 11.02, 34.83], [-3.33, 11.4, 34.96], [-3.66, 5.59, 34.25], [1.86, 3.62, 33.85], [0.0, 13.09, 34.35], [1.51, 7.47, 33.86], [-1.79, 11.04, 33.48], [-1.8, 7.61, 33.43], [3.59, 5.77, 33.72], [-5.28, 7.78, 33.44], [1.62, 10.95, 33.39], [-0.31, 5.3, 33.7], [1.61, 5.55, 32.91], [1.6, 13.13, 32.99], [-2.17, 5.46, 32.75], [-1.59, 13.21, 32.95], [5.78, 7.81, 33.26], [-2.57, 3.34, 33.0]], "largest_force_eV_per_A": 0.039}, "notes_on_the_results": {"warnings": ["Alone, the slab of In₂O₃ has states deep in its gap, as a face that isn't fully reconstructed does. Its bare levels, the dipole and the work may therefore be far from a real surface's, and so may the line-up where the crystals hardly bond.", "The joined cell has rearranged, moving an atom of O in In₂O₃ by 3.5 Å, and another search could end elsewhere.", "Alone, the slab of In₂O₃ has rearranged, moving an atom of O by 2.7 Å. Its bare levels are that slab's, and the work is measured against it."]}, "run_times": ["structure search with the learned potential PET-MAD and D3 (352 atoms): 1,972 s on 16 vCPUs (AMD EPYC).", "r²SCAN+rVV10 potentials and edges of a bulk crystal in our DFT code, 2 runs (32 to 40 atoms): 19 to 42 s each on 16 vCPUs (Intel Xeon).", "HSE06 band edges of a bulk crystal in our DFT code, 2 runs (32 to 40 atoms): 12 to 15 s each on 60 vCPUs (AMD EPYC).", "r²SCAN+rVV10 relaxation of a slab in our DFT code, 5 runs (160 to 352 atoms): 195 to 2,269 s each on 16 vCPUs (AMD EPYC, Intel Xeon).", "r²SCAN+rVV10 single point of a slab in our DFT code, 5 runs (160 to 352 atoms): 65 to 572 s each on 16 vCPUs (AMD EPYC, Intel Xeon)."]}